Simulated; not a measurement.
{"material": "Fm-3m Ag(111) on I-42d SiO₂(101)", "family": "metals on semiconductors and insulators", "design": {"substrate": "SiO2 I-42d", "film": "Ag", "fit": 1}, "method": "One abrupt interface between two stoichiometric slabs in vacuum, at 0 K, with the film strained to the substrate. Indices are on the axes of each space group's standard setting. Each crystal was relaxed beforehand in r²SCAN+rVV10 in VASP. The learned potential PET-MAD ranked its faces and endings, and with D3 chose the arrangement, and but for magnetic metals and some other magnets set the film's thinning and inner displacements and each slab's far face, which DFT holds as they are. r²SCAN+rVV10 in our DFT code (PAW, 480 eV, dipole correction) relaxed up to 6 Å on each side of the interface, and the same atoms of each slab alone, for up to three pairs of endings. The values are those of the pair with the highest work of separation less the cost of its two cuts, which is the potential's less what the bare slabs gain in DFT. That pair's bare substrate is then looked up in a table, made once beforehand, of the slabs that this library's calculations relaxed for the same cut of that face. The lowest in the same cell and on the same k-mesh is taken, unless one on another mesh, or in a smaller cell that tiles this one, is clearly lower. Any with more paired anions is passed over. The table's slab is run as it stands, in this cell and on this k-mesh, and here it's 1.31 J/m² lower than the search's own. So the work of separation, the substrate's bare levels and the dipole are that slab's. The bare film is the search's own, and may not be its lowest. The film is then joined to that slab again, as it is wherever under 0.5 J/m² of work is left. On that build the new cell ends 0.20 J/m² above the first, so the first is reported, with none of its values from that build. The field that carries the joined cell's band edges to the interface is still fitted with the search's own slab. Band edges are those of the unstrained bulk crystals in HSE06, plus any spin–orbit shift, lined up by the atoms' potentials in each slab's middle, and followed to the interface along any field there.", "check_against_measurements": {"summary": "The barriers were compared with published measurements on 249 pairs, whatever face was measured and with a pair's two barriers related by its measured gap, and were 0.45 eV off for electrons and 0.53 for holes (root mean square), with the largest misses on wide gaps. Their differences between two substrates under one metal beat predicting none, though for electrons only narrowly without the gaps of over 5 eV, but those between two metals on one substrate didn't: they were 0.44 eV off against 0.38, though 70% of those measured at 0.2 eV or more had the right sign. The works were compared with those of 62 pairs, mostly from liquid drops on ceramics or glass and then raised by 28% (the median by which the solid metals' calculated surface energies exceed their liquids' measured surface tensions), and were 0.76 J/m² too high on average, most of all on nitrides, SiC and diamond, and their differences were worse than predicting none (1.04 against 0.54 J/m²). The dipole is unchecked. Where two metals' barriers were calculated to differ by 0.65 eV or more, the measured difference was typically a third of that, so a ranking of metals is the calculation's, and may not hold in real contacts. The 25 electron barriers that were calculated at 0.6 eV or less, with 1.5 eV or more for holes, were 0.5 eV too low on average. About a fifth of the library was added after this comparison: most of its magnets, ordered alloys and semimetals, every crystal of over 24 atoms, and those with Pr, Nd or a noble gas. Eleven electron barriers with those metals, seven of them Cr's, were then 0.77 eV off, or 0.43 without Cr on BN, which was 2.2 eV too low. Three more were stopped unfinished.", "properties": {"electron barrier": {"bar": "missed, with an error in a change of substrate of 0.63 eV, against a bar of 0.40 and 1.31 for predicting no change", "least_change_taken_as_resolved": "0.65 eV"}, "hole barrier": {"bar": "missed, with an error in a change of substrate of 0.80 eV, against a bar of 0.40 and 1.71 for predicting no change", "least_change_taken_as_resolved": "0.8 eV"}}, "failed": {"a barrier's change between two metals on one substrate": "an error of 0.44 eV, against a bar of 0.40 and 0.38 for predicting no change", "work of separation": "an error in a change of 1.04 J/m², against a bar of 0.45 and 0.54 for predicting no change"}}, "known_limit": "Against measurements of liquid metals on crystals with a gap, this method's works of separation did worse than predicting no change. They are those of ideal, clean faces, and can be many times the measured ones, above all on diamond, SiC and nitrides. Our DFT code often warns that a k-mesh, which is shifted off Γ, lacks the crystal's symmetry. For 107 bulk crystals with that warning, the HSE06 gaps were within 0.1 eV of VASP's. Its effect on the slabs is untested.", "warnings": ["Nothing tests how far the two crystals would react in time, or whether this interface could be grown. Other faces, endings or oxygen contents can give very different values."], "caution": "Some of these results are doubtful; see the notes after them.", "substrate": {"formula": "SiO2", "space_group": "I-42d", "lattice_lengths_A": [4.886, 4.886, 7.298], "face": "(101)", "cells_in_the_ending": 2, "outer_planes_before_relaxing": "O, Si₂O₂ at 1.6 Å, O₂ at 2.0 Å, Si₂O₂ at 2.5 Å", "on_the_relaxed_bare_face": "each element's outermost atom lies at a depth of 0.0 Å for O and 1.2 Å for Si", "hse06_gap_eV": 7.83, "r2scan_rvv10_gap_without_spin_orbit_coupling_eV": 6.53, "spin_orbit_coupling_included": false, "bare_ionisation_energy_eV": 10.01, "bare_electron_affinity_eV": 2.18}, "film": {"formula": "Ag", "space_group": "Fm-3m", "lattice_lengths_A": [4.083, 4.083, 4.083], "face": "(111)", "cells_in_the_ending": 1, "outer_planes_before_relaxing": "Ag, Ag at 2.4 Å", "note": "The lattice lengths are the unstrained crystal's, and the bare levels the strained film's.", "bare_work_function_eV": 4.48}, "fit": "6 cells of Ag(111) on 2 of SiO₂(101), with [1-21] along [010], in 42.9 Å² and 90 atoms; the film is strained by +1.4% and −2.3% in the plane and +0.4% along its normal", "values": {"electron_barrier_eV": 3.44, "hole_barrier_eV": 4.39, "work_of_separation_J_per_m2": 0.45, "shortest_distance_across_A": 2.27, "interface_dipole_eV": -1.14}, "standard_errors": {"electron_barrier_eV": 0.11, "hole_barrier_eV": 0.11, "interface_dipole_eV": 0.11}, "definitions": {"electron_barrier_eV": "The substrate's conduction edge less the Fermi level.", "hole_barrier_eV": "The Fermi level less the substrate's valence edge.", "work_of_separation_J_per_m2": "The energy to part the interface into two relaxed slabs, with the film still strained.", "shortest_distance_across_A": "The shortest distance between an atom of the substrate and one of the film.", "interface_dipole_eV": "How far joining raises the film's levels against the substrate's, from where a common vacuum level puts them.", "standard_errors": "Rough allowances for tied endings, a field in a slab, charge in r²SCAN's bands or a semimetal's gap on the k-mesh. They aren't statistical, and leave out the method's own error."}, "search": ["the learned potential PET-MAD, with D3's dispersion, relaxed 32 placings of 2 pairs of endings, and has a work of separation of 1.77 J/m² for this one, against its own bare slabs", "SiO₂(101) is made neutral by a partly filled outer plane, and ends, before relaxing and in 2 cells of its face, in O, Si₂O₂ at 1.6 Å, O₂ at 2.0 Å, Si₂O₂ at 2.5 Å"], "other_endings": ["with SiO₂ ending in O, O at 0.4 Å, Si₂O at 0.9 Å, O₂ at 2.5 Å, the search's own cells rank 0.15 J/m² behind in the same DFT, and that pair was taken no further"], "bonding": "shortest distance across 2.27 Å (Ag–O, the film's atom first); contacts within 1.17 times their covalent radii and 0.7 Å of both atoms' shortest: Ag–O 7.0 per nm² at 2.27–2.32 Å, Ag–Si 4.7 per nm² at 2.59–2.99 Å", "structure": {"cell_A": [[4.886, 0.0, 0.0], [0.0, 8.782, 0.0], [0.0, 0.0, 44.8]], "symbols": "O Si Si O O O O O O Si Si O O Si Si O O O O O O Si Si O O Si Si O O O O O O Si Si O O Si Si O O O O O O Si Si O O Si Si O O O O O O Si Si O Ag Ag Ag Ag Ag Ag Ag Ag Ag Ag Ag Ag Ag Ag Ag Ag Ag Ag Ag Ag Ag Ag Ag Ag Ag Ag Ag Ag Ag Ag", "substrate_atoms": 60, "positions_from_the_learned_potential_A": [[2.98, 2.51, 6.94], [4.62, 6.59, 8.99], [2.4, 2.22, 8.33], [3.55, 5.54, 8.54], [1.16, 1.14, 8.51], [1.74, 3.58, 9.12], [4.25, 8.09, 9.03], [1.18, 6.15, 9.37], [3.54, 1.76, 9.48], [2.33, 4.97, 9.51], [4.84, 0.84, 9.49], [2.95, 5.14, 10.99], [0.5, 0.66, 11.0], [0.0, 0.63, 12.53], [2.44, 5.02, 12.53], [3.66, 8.36, 12.6], [1.22, 3.97, 12.6], [1.92, 6.46, 13.04], [4.36, 2.07, 13.04], [1.22, 0.16, 13.48], [3.66, 4.56, 13.48], [2.44, 7.9, 13.55], [4.89, 3.5, 13.55], [2.97, 7.82, 15.07], [0.53, 3.43, 15.07], [0.0, 3.35, 16.59], [2.44, 7.74, 16.59], [3.66, 2.3, 16.66], [1.22, 6.69, 16.66], [1.92, 0.39, 17.1], [4.36, 4.78, 17.1], [1.22, 2.88, 17.54], [3.66, 7.27, 17.54], [2.44, 1.83, 17.61], [4.89, 6.22, 17.61], [2.97, 1.75, 19.13], [0.53, 6.14, 19.13], [0.0, 6.06, 20.65], [2.44, 1.67, 20.65], [3.66, 5.01, 20.72], [1.22, 0.62, 20.72], [1.92, 3.11, 21.16], [4.36, 7.5, 21.16], [1.22, 5.6, 21.6], [3.66, 1.21, 21.61], [2.44, 4.56, 21.65], [4.88, 0.15, 21.67], [2.99, 4.54, 23.18], [0.5, 0.01, 23.2], [0.18, 0.04, 24.77], [2.33, 4.51, 24.64], [4.0, 7.67, 25.21], [0.95, 3.67, 24.53], [2.01, 5.98, 25.22], [4.48, 1.48, 25.19], [1.56, 8.55, 25.59], [3.4, 3.81, 25.64], [2.59, 7.33, 25.94], [4.82, 3.01, 25.6], [0.6, 3.09, 27.05], [4.2, 6.09, 37.86], [2.54, 6.09, 35.49], [3.31, 7.55, 33.13], [4.06, 6.09, 30.77], [2.4, 6.16, 28.35], [4.2, 0.23, 37.86], [2.54, 0.23, 35.49], [3.31, 1.69, 33.13], [4.06, 0.21, 30.79], [2.37, 0.19, 28.39], [1.76, 7.55, 37.86], [0.09, 7.55, 35.49], [0.86, 0.23, 33.13], [1.6, 7.54, 30.78], [4.81, 7.54, 28.33], [4.2, 3.16, 37.86], [2.54, 3.16, 35.49], [3.31, 4.62, 33.13], [4.07, 3.17, 30.79], [2.45, 3.17, 28.44], [1.76, 1.69, 37.86], [0.09, 1.69, 35.49], [0.86, 3.16, 33.13], [1.65, 1.69, 30.77], [4.79, 1.57, 28.54], [1.76, 4.62, 37.86], [0.09, 4.62, 35.49], [0.86, 6.08, 33.13], [1.64, 4.64, 30.75], [4.81, 4.74, 28.48]], "relaxed_positions_A": [[2.98, 2.51, 6.94], [4.62, 6.59, 8.99], [2.4, 2.22, 8.33], [3.55, 5.54, 8.54], [1.16, 1.14, 8.51], [1.74, 3.58, 9.12], [4.25, 8.09, 9.03], [1.18, 6.15, 9.37], [3.54, 1.76, 9.48], [2.33, 4.97, 9.51], [4.84, 0.84, 9.49], [2.95, 5.14, 10.99], [0.5, 0.66, 11.0], [0.0, 0.63, 12.53], [2.44, 5.02, 12.53], [3.66, 8.36, 12.6], [1.22, 3.97, 12.6], [1.92, 6.46, 13.04], [4.36, 2.07, 13.04], [1.22, 0.16, 13.48], [3.66, 4.56, 13.48], [2.44, 7.9, 13.55], [4.89, 3.5, 13.55], [2.97, 7.82, 15.07], [0.53, 3.43, 15.07], [0.0, 3.35, 16.59], [2.44, 7.74, 16.59], [3.66, 2.3, 16.66], [1.22, 6.69, 16.66], [1.92, 0.39, 17.1], [4.36, 4.78, 17.1], [1.22, 2.88, 17.54], [3.66, 7.27, 17.54], [2.44, 1.83, 17.61], [4.89, 6.22, 17.61], [2.97, 1.75, 19.13], [0.53, 6.14, 19.13], [0.0, 6.06, 20.65], [2.44, 1.67, 20.65], [3.66, 5.01, 20.72], [1.22, 0.62, 20.72], [1.92, 3.11, 21.16], [4.36, 7.5, 21.16], [1.22, 5.6, 21.59], [3.67, 1.21, 21.6], [2.44, 4.55, 21.66], [4.89, 0.15, 21.68], [3.01, 4.54, 23.17], [0.51, 0.0, 23.21], [0.21, 0.01, 24.8], [2.36, 4.49, 24.64], [4.03, 7.65, 25.22], [0.98, 3.65, 24.51], [2.03, 5.97, 25.21], [4.52, 1.46, 25.2], [1.6, 8.52, 25.59], [3.43, 3.78, 25.62], [2.62, 7.29, 25.98], [4.86, 3.0, 25.6], [0.64, 3.11, 27.05], [4.2, 6.11, 37.88], [2.54, 6.11, 35.51], [3.31, 7.57, 33.15], [4.03, 6.1, 30.8], [2.34, 6.2, 28.31], [4.2, 0.25, 37.88], [2.54, 0.25, 35.51], [3.31, 1.72, 33.15], [4.02, 0.24, 30.81], [2.3, 0.23, 28.41], [1.76, 7.57, 37.88], [0.09, 7.57, 35.51], [0.86, 0.25, 33.15], [1.56, 7.57, 30.79], [4.75, 7.56, 28.39], [4.2, 3.18, 37.88], [2.54, 3.18, 35.51], [3.31, 4.64, 33.15], [4.05, 3.19, 30.79], [2.43, 3.2, 28.47], [1.76, 1.72, 37.88], [0.09, 1.72, 35.51], [0.86, 3.18, 33.15], [1.62, 1.71, 30.78], [4.72, 1.58, 28.53], [1.76, 4.64, 37.88], [0.09, 4.64, 35.51], [0.86, 6.11, 33.15], [1.62, 4.68, 30.75], [4.76, 4.77, 28.47]], "largest_force_eV_per_A": 0.039}, "notes_on_the_results": {"warnings": ["The slab of SiO₂ carries a field, by which its levels are put 0.74 eV higher at the interface than in its middle. The values are less sure for that.", "Alone, the slab of SiO₂ has states deep in its gap, as a face that isn't fully reconstructed does. Its bare levels, the dipole and the work may therefore be far from a real surface's, and so may the line-up where the crystals hardly bond.", "Alone, the slab of SiO₂ has rearranged, moving an atom of Si by 2.1 Å. Its bare levels are that slab's, and the work is measured against it.", "The comparison with measurements had each search's own bare slabs and joined cell, so it doesn't test a work that is found this way."]}, "run_times": ["structure search with the learned potential PET-MAD and D3 (90 atoms): 312 s on 16 vCPUs (AMD EPYC).", "r²SCAN+rVV10 potentials and edges of a bulk crystal in our DFT code (6 atoms): 6 s on 16 vCPUs (AMD EPYC).", "HSE06 band edges of a bulk crystal in our DFT code (6 atoms): 8 s on 16 vCPUs (AMD EPYC).", "r²SCAN+rVV10 relaxation of a slab in our DFT code, 5 runs (30 to 90 atoms): 42 to 173 s each on 16 vCPUs (AMD EPYC, Intel Xeon).", "r²SCAN+rVV10 single point of a slab in our DFT code, 5 runs (30 to 90 atoms): 37 to 273 s each on 16 vCPUs (AMD EPYC, Intel Xeon).", "r²SCAN+rVV10 single point of the table's slab in our DFT code (60 atoms): 39 s on 16 vCPUs (Intel Xeon).", "r²SCAN+rVV10 single point of a slab in our DFT code, 2 runs (90 atoms): 289 to 314 s each on 16 vCPUs (Intel Xeon).", "r²SCAN+rVV10 single point of a slab in our DFT code, 2 runs (30 to 60 atoms): 82 to 197 s each on 8 vCPUs (Intel Xeon).", "potentials and band edges of a bulk crystal in our DFT code, in r²SCAN+rVV10 (6 atoms): 9 s on 16 vCPUs (AMD EPYC).", "search of a film's placings with the learned potential PET-MAD and D3 (90 atoms): 67 s on 16 vCPUs (AMD EPYC).", "r²SCAN+rVV10 relaxation of a slab in our DFT code (90 atoms): 105 s on 16 vCPUs (Intel Xeon).", "HSE06 band edges of SiO₂, at listed points and over the zone, in our DFT code (6 atoms): 9 s on 16 vCPUs (AMD EPYC)."]}